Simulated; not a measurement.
{"material": "P6₃/mmc Sm(0001) on Cmce BaSiN₂(010)", "family": "metals on semiconductors and insulators", "design": {"substrate": "BaSiN2", "film": "Sm", "fit": 1}, "method": "One abrupt interface between two stoichiometric slabs in vacuum, at 0 K, with the film strained to the substrate. Indices are on the axes of each space group's standard setting. Each crystal was relaxed beforehand in r²SCAN+rVV10 in VASP. The learned potential PET-MAD ranked its faces and endings, and with D3 chose the arrangement, and but for magnetic metals and some other magnets set the film's thinning and inner displacements and each slab's far face, which DFT holds as they are. r²SCAN+rVV10 in our DFT code (PAW, 480 eV, dipole correction) relaxed up to 6 Å on each side of the interface, and the same atoms of each slab alone, for up to three pairs of endings. The values are those of the pair with the highest work of separation less the cost of its two cuts, which is the potential's less what the bare slabs gain in DFT. Band edges are those of the unstrained bulk crystals in HSE06, plus any spin–orbit shift from r²SCAN in VASP, lined up by the atoms' potentials in each slab's middle, and followed to the interface along any field there.", "check_against_measurements": {"summary": "The barriers were compared with published measurements on 249 pairs, whatever face was measured and with a pair's two barriers related by its measured gap, and were 0.45 eV off for electrons and 0.53 for holes (root mean square), with the largest misses on wide gaps. Their differences between two substrates under one metal beat predicting none, though for electrons only narrowly without the gaps of over 5 eV, but those between two metals on one substrate didn't: they were 0.44 eV off against 0.38, though 70% of those measured at 0.2 eV or more had the right sign. The works were compared with those of 62 pairs, mostly from liquid drops on ceramics or glass and then raised by 28% (the median by which the solid metals' calculated surface energies exceed their liquids' measured surface tensions), and were 0.76 J/m² too high on average, most of all on nitrides, SiC and diamond, and their differences were worse than predicting none (1.04 against 0.54 J/m²). The dipole is unchecked. Where two metals' barriers were calculated to differ by 0.65 eV or more, the measured difference was typically a third of that, so a ranking of metals is the calculation's, and may not hold in real contacts. The 25 electron barriers that were calculated at 0.6 eV or less, with 1.5 eV or more for holes, were 0.5 eV too low on average. About a fifth of the library was added after this comparison: most of its magnets, ordered alloys and semimetals, every crystal of over 24 atoms, and those with Pr, Nd or a noble gas. Eleven electron barriers with those metals, seven of them Cr's, were then 0.77 eV off, or 0.43 without Cr on BN, which was 2.2 eV too low. Three more were stopped unfinished.", "properties": {"electron barrier": {"bar": "missed, with an error in a change of substrate of 0.63 eV, against a bar of 0.40 and 1.31 for predicting no change", "least_change_taken_as_resolved": "0.65 eV"}, "hole barrier": {"bar": "missed, with an error in a change of substrate of 0.80 eV, against a bar of 0.40 and 1.71 for predicting no change", "least_change_taken_as_resolved": "0.8 eV"}}, "failed": {"a barrier's change between two metals on one substrate": "an error of 0.44 eV, against a bar of 0.40 and 0.38 for predicting no change", "work of separation": "an error in a change of 1.04 J/m², against a bar of 0.45 and 0.54 for predicting no change"}}, "known_limit": "Against measurements of liquid metals on crystals with a gap, this method's works of separation did worse than predicting no change. They are those of ideal, clean faces, and can be many times the measured ones, above all on diamond, SiC and nitrides. Where our DFT code holds a lanthanide's 4f shell in the core, it uses pslibrary's PAW files with an added f projector. That projector was set by agreement with VASP, so a repeat in VASP isn't wholly independent. Our DFT code often warns that a k-mesh, which is shifted off Γ, lacks the crystal's symmetry. For 107 bulk crystals with that warning, the HSE06 gaps were within 0.1 eV of VASP's. Its effect on the slabs is untested.", "warnings": ["The 4f electrons of Sm are held in the core, as for a trivalent atom, by pslibrary's PAW files with an added f projector that was set by agreement with VASP.", "Nothing tests how far the two crystals would react in time, or whether this interface could be grown. Other faces, endings or oxygen contents can give very different values."], "caution": "Some of these results are doubtful; see the notes after them.", "substrate": {"formula": "BaSiN2", "space_group": "Cmce", "lattice_lengths_A": [5.599, 11.371, 7.574], "face": "(010)", "cells_in_the_ending": 1, "outer_planes_before_relaxing": "Ba₂, N₄ at 0.7 Å, Si₂ at 1.3 Å, Si₂ at 2.4 Å", "on_the_relaxed_bare_face": "each element's outermost atom lies at a depth of 0.0 Å for Ba, 0.6 Å for N and 1.2 Å for Si", "hse06_gap_eV": 4.14, "r2scan_rvv10_gap_without_spin_orbit_coupling_eV": 3.4, "spin_orbit_coupling_included": true, "bare_ionisation_energy_eV": 2.33, "bare_electron_affinity_eV": -1.81}, "film": {"formula": "Sm", "space_group": "P6_3/mmc", "lattice_lengths_A": [3.631, 3.631, 11.685], "face": "(0001)", "cells_in_the_ending": 1, "outer_planes_before_relaxing": "Sm, Sm at 2.9 Å", "note": "The lattice lengths are the unstrained crystal's, and the bare levels the strained film's.", "bare_work_function_eV": 3.35}, "fit": "11 cells of Sm(0001) on 3 of BaSiN₂(010), with [14-50] along [10-1], in 127.2 Å² and 236 atoms; the film is strained by +3.3% and −2.0% in the plane and −0.4% along its normal", "values": {"electron_barrier_eV": 1.69, "hole_barrier_eV": 2.45, "work_of_separation_J_per_m2": 0.71, "shortest_distance_across_A": 2.58, "interface_dipole_eV": 3.46}, "standard_errors": {"electron_barrier_eV": 0.12, "hole_barrier_eV": 0.12, "interface_dipole_eV": 0.12}, "definitions": {"electron_barrier_eV": "The substrate's conduction edge less the Fermi level.", "hole_barrier_eV": "The Fermi level less the substrate's valence edge.", "work_of_separation_J_per_m2": "The energy to part the interface into two relaxed slabs, with the film still strained.", "shortest_distance_across_A": "The shortest distance between an atom of the substrate and one of the film.", "interface_dipole_eV": "How far joining raises the film's levels against the substrate's, from where a common vacuum level puts them.", "standard_errors": "Rough allowances for tied endings, a field in a slab, charge in r²SCAN's bands or a semimetal's gap on the k-mesh. They aren't statistical, and leave out the method's own error."}, "search": ["the learned potential PET-MAD, with D3's dispersion, relaxed 32 placings, and has a work of separation of 0.57 J/m² for this one", "BaSiN₂ ends, before relaxing and in one cell of its face, in Ba₂, N₄ at 0.7 Å, Si₂ at 1.3 Å, Si₂ at 2.4 Å", "Sm ends, before relaxing and in one cell of its face, in Sm, Sm at 2.9 Å", "the potential has no spin, and was given Y in place of Sm"], "other_endings": [], "bonding": "shortest distance across 2.58 Å (Sm–N, the film's atom first); contacts within 1.17 times their covalent radii and 0.7 Å of both atoms' shortest: Sm–N 5.5 per nm² at 2.58–3.01 Å, Sm–Si 1.6 per nm² at 3.02–3.30 Å, Sm–Ba 5.5 per nm² at 3.49–3.92 Å", "structure": {"cell_A": [[5.599, 7.574, 0.0], [-11.199, 7.574, 0.0], [0.0, 0.0, 44.8]], "symbols": "Ba Ba N N N N Si Si Si Si N N N N Ba Ba Ba Ba N N N N Si Si Si Si N N N N Ba Ba Ba Ba N N N N Si Si Si Si N N N N Ba Ba Ba Ba N N N N Si Si Si Si N N N N Ba Ba Ba Ba N N N N Si Si Si Si N N N N Ba Ba Ba Ba N N N N Si Si Si Si N N N N Ba Ba Ba Ba N N N N Si Si Si Si N N N N Ba Ba Ba Ba N N N N Si Si Si Si N N N N Ba Ba Ba Ba N N N N Si Si Si Si N N N N Ba Ba Ba Ba N N N N Si Si Si Si N N N N Ba Ba Ba Ba N N N N Si Si Si Si N N N N Ba Ba Ba Ba N N N N Si Si Si Si N N N N Ba Ba Sm Sm Sm Sm Sm Sm Sm Sm Sm Sm Sm Sm Sm Sm Sm Sm Sm Sm Sm Sm Sm Sm Sm Sm Sm Sm Sm Sm Sm Sm Sm Sm Sm Sm Sm Sm Sm Sm Sm Sm Sm Sm Sm Sm", "substrate_atoms": 192, "positions_from_the_learned_potential_A": [[-2.79, 7.94, 6.51], [-5.6, 11.01, 6.51], [-2.8, 10.71, 7.22], [-5.6, 8.24, 7.22], [-4.2, 13.26, 7.31], [-7.0, 5.69, 7.31], [-2.8, 12.39, 7.79], [-5.6, 14.13, 7.79], [-2.8, 10.29, 8.95], [0.0, 8.66, 8.95], [-1.4, 9.47, 9.51], [-4.2, 9.48, 9.51], [-2.8, 11.97, 9.52], [-5.6, 14.56, 9.52], [-8.4, 7.06, 10.24], [-5.6, 4.32, 10.24], [-5.6, 8.07, 12.19], [-2.8, 10.87, 12.19], [-5.6, 10.75, 12.91], [-2.8, 8.19, 12.91], [-7.0, 5.68, 12.96], [-4.2, 13.25, 12.96], [-5.6, 12.42, 13.5], [-8.4, 6.51, 13.5], [-0.0, 10.3, 14.62], [-2.8, 8.64, 14.62], [-4.2, 9.47, 15.17], [-1.4, 9.47, 15.17], [-5.6, 11.97, 15.22], [-8.4, 6.96, 15.22], [-5.6, 7.08, 15.93], [-2.8, 11.85, 15.93], [-2.8, 8.07, 17.88], [-5.6, 10.87, 17.88], [-2.8, 10.75, 18.59], [-5.6, 8.19, 18.59], [-4.2, 13.25, 18.64], [-7.0, 5.68, 18.64], [-2.8, 12.42, 19.19], [-5.6, 14.09, 19.19], [-2.8, 10.3, 20.31], [-0.0, 8.64, 20.31], [-1.4, 9.47, 20.85], [-4.2, 9.47, 20.85], [-2.8, 11.97, 20.9], [-5.6, 14.54, 20.9], [-8.4, 7.08, 21.62], [-5.6, 4.28, 21.62], [-5.6, 8.1, 23.49], [-2.79, 10.85, 23.54], [-5.67, 10.73, 24.31], [-2.82, 8.16, 24.26], [-7.0, 5.73, 24.52], [-4.2, 13.27, 24.47], [-5.63, 12.41, 24.88], [-8.42, 6.55, 25.04], [0.02, 10.28, 26.03], [-2.81, 8.63, 25.97], [-4.25, 9.42, 26.48], [-1.4, 9.45, 26.41], [-5.65, 11.95, 26.6], [-8.41, 6.96, 26.82], [-5.62, 7.08, 26.91], [-2.93, 11.7, 27.15], [-8.39, 7.94, 6.51], [0.0, 3.43, 6.51], [-8.4, 10.71, 7.22], [-0.0, 0.67, 7.22], [1.4, 5.69, 7.31], [4.2, 5.69, 7.31], [2.8, 4.82, 7.79], [0.0, 6.56, 7.79], [-8.4, 10.29, 8.95], [-5.6, 8.66, 8.95], [-7.0, 9.47, 9.51], [1.4, 1.9, 9.51], [2.8, 4.39, 9.52], [0.0, 6.99, 9.52], [2.8, 7.06, 10.24], [-5.6, 11.89, 10.24], [0.0, 0.49, 12.19], [-8.4, 10.87, 12.19], [-0.0, 3.18, 12.91], [-8.4, 8.19, 12.91], [-7.0, 13.25, 12.96], [1.4, 5.68, 12.96], [0.0, 4.85, 13.5], [2.8, 6.51, 13.5], [-5.6, 10.3, 14.62], [-8.4, 8.64, 14.62], [1.4, 1.89, 15.17], [-7.0, 9.47, 15.17], [0.0, 4.4, 15.22], [2.8, 6.96, 15.22], [-5.6, 14.66, 15.93], [2.8, 4.28, 15.93], [-8.4, 8.07, 17.88], [0.0, 3.3, 17.88], [-8.4, 10.75, 18.59], [-0.0, 0.61, 18.59], [1.4, 5.68, 18.64], [-7.0, 13.25, 18.64], [2.8, 4.85, 19.19], [0.0, 6.51, 19.19], [-8.4, 10.3, 20.31], [-5.6, 8.64, 20.31], [-7.0, 9.47, 20.85], [1.4, 1.89, 20.85], [2.8, 4.4, 20.9], [-0.0, 6.96, 20.9], [2.8, 7.08, 21.62], [-5.6, 11.85, 21.62], [0.0, 0.52, 23.5], [-8.41, 10.84, 23.49], [0.06, 3.12, 24.37], [-8.44, 8.24, 24.55], [4.2, 5.7, 24.33], [1.39, 5.69, 24.31], [0.02, 4.82, 24.88], [2.79, 6.54, 24.83], [-5.65, 10.3, 26.04], [-8.43, 8.67, 26.27], [1.36, 1.93, 26.89], [-7.01, 9.52, 26.79], [0.02, 4.42, 26.6], [2.78, 7.01, 26.55], [-5.66, 14.6, 27.07], [2.79, 4.41, 27.14], [2.8, 7.94, 6.51], [0.0, 11.01, 6.51], [-2.8, 3.13, 7.22], [-0.0, 8.24, 7.22], [-4.2, 5.69, 7.31], [-1.4, 5.69, 7.31], [-2.8, 4.82, 7.79], [-5.6, 6.56, 7.79], [-2.8, 2.72, 8.95], [0.0, 1.09, 8.95], [-1.4, 1.9, 9.51], [1.4, 9.48, 9.51], [-2.8, 4.39, 9.52], [-5.6, 6.99, 9.52], [-2.8, 7.06, 10.24], [0.0, 4.32, 10.24], [0.0, 8.07, 12.19], [-2.8, 3.3, 12.19], [-0.0, 10.75, 12.91], [2.8, 8.19, 12.91], [-1.4, 5.68, 12.96], [-4.2, 5.68, 12.96], [-5.6, 4.85, 13.5], [-2.8, 6.51, 13.5], [-0.0, 2.72, 14.62], [2.8, 8.64, 14.62], [1.4, 9.47, 15.17], [-1.4, 1.89, 15.17], [-5.6, 4.4, 15.22], [-2.8, 6.96, 15.22], [-0.0, 7.08, 15.93], [-2.8, 4.28, 15.93], [2.8, 8.07, 17.88], [0.0, 10.87, 17.88], [-2.8, 3.18, 18.59], [-0.0, 8.19, 18.59], [-4.2, 5.68, 18.64], [-1.4, 5.68, 18.64], [-2.8, 4.85, 19.19], [-5.6, 6.51, 19.19], [-2.8, 2.72, 20.31], [-0.0, 1.06, 20.31], [-1.4, 1.89, 20.85], [1.4, 9.47, 20.85], [-2.8, 4.4, 20.9], [-5.6, 6.96, 20.9], [-2.8, 7.08, 21.62], [-0.0, 4.28, 21.62], [-0.03, 8.1, 23.49], [-2.8, 3.27, 23.46], [0.02, 10.77, 24.32], [2.8, 8.21, 24.24], [-1.41, 5.64, 24.38], [-4.21, 5.68, 24.42], [-5.6, 4.83, 24.92], [-2.8, 6.52, 24.87], [0.02, 2.74, 26.12], [2.81, 8.65, 25.94], [1.46, 9.51, 26.57], [-1.4, 1.86, 26.59], [-5.58, 4.36, 26.68], [-2.82, 7.0, 26.63], [0.02, 7.12, 27.15], [-2.66, 4.33, 26.96], [3.6, 6.82, 38.29], [-5.62, 13.67, 35.51], [-7.12, 12.13, 32.72], [-5.53, 13.31, 30.16], [1.06, 9.58, 38.29], [3.03, 8.85, 35.51], [1.47, 7.4, 32.9], [2.97, 8.83, 28.96], [-1.49, 12.33, 38.29], [-5.11, 4.03, 35.51], [-1.08, 10.28, 32.9], [-5.21, 4.09, 29.01], [-8.61, 10.95, 38.29], [-6.64, 10.23, 35.51], [-8.31, 8.91, 32.24], [-6.29, 10.0, 29.23], [0.04, 6.13, 38.29], [2.02, 5.41, 35.51], [0.35, 3.94, 32.69], [2.17, 5.58, 30.36], [-2.51, 8.89, 38.29], [-0.53, 8.17, 35.51], [-2.19, 6.78, 32.64], [-0.2, 8.44, 30.42], [-5.05, 11.64, 38.29], [-3.07, 10.92, 35.51], [-4.67, 9.48, 32.44], [-2.72, 11.18, 30.4], [-9.63, 7.51, 38.29], [-7.66, 6.79, 35.51], [-3.61, 13.12, 32.78], [-8.1, 6.94, 29.29], [-0.98, 2.69, 38.29], [1.0, 1.97, 35.51], [-0.77, 0.56, 32.25], [0.89, 2.18, 29.35], [-3.52, 5.45, 38.29], [-1.55, 4.72, 35.51], [-3.31, 3.18, 32.22], [-1.4, 4.87, 30.12], [-6.07, 8.2, 38.29], [-4.09, 7.48, 35.51], [-5.73, 6.08, 31.93], [-3.33, 7.64, 29.12]], "relaxed_positions_A": [[-2.79, 7.94, 6.51], [-5.6, 11.01, 6.51], [-2.8, 10.71, 7.22], [-5.6, 8.24, 7.22], [-4.2, 13.26, 7.31], [-7.0, 5.69, 7.31], [-2.8, 12.39, 7.79], [-5.6, 14.13, 7.79], [-2.8, 10.29, 8.95], [0.0, 8.66, 8.95], [-1.4, 9.47, 9.51], [-4.2, 9.48, 9.51], [-2.8, 11.97, 9.52], [-5.6, 14.56, 9.52], [-8.4, 7.06, 10.24], [-5.6, 4.32, 10.24], [-5.6, 8.07, 12.19], [-2.8, 10.87, 12.19], [-5.6, 10.75, 12.91], [-2.8, 8.19, 12.91], [-7.0, 5.68, 12.96], [-4.2, 13.25, 12.96], [-5.6, 12.42, 13.5], [-8.4, 6.51, 13.5], [0.0, 10.3, 14.62], [-2.8, 8.64, 14.62], [-4.2, 9.47, 15.17], [-1.4, 9.47, 15.17], [-5.6, 11.97, 15.22], [-8.4, 6.96, 15.22], [-5.6, 7.08, 15.93], [-2.8, 11.85, 15.93], [-2.8, 8.07, 17.88], [-5.6, 10.87, 17.88], [-2.8, 10.75, 18.59], [-5.6, 8.19, 18.59], [-4.2, 13.25, 18.64], [-7.0, 5.68, 18.64], [-2.8, 12.42, 19.19], [-5.6, 14.09, 19.19], [-2.8, 10.3, 20.31], [0.0, 8.64, 20.31], [-1.4, 9.47, 20.85], [-4.2, 9.47, 20.85], [-2.8, 11.97, 20.9], [-5.6, 14.54, 20.9], [-8.4, 7.08, 21.62], [-5.6, 4.28, 21.62], [-5.6, 8.07, 23.54], [-2.79, 10.86, 23.59], [-5.69, 10.76, 24.27], [-2.8, 8.13, 24.15], [-7.0, 5.74, 24.47], [-4.19, 13.26, 24.47], [-5.62, 12.41, 24.9], [-8.41, 6.54, 25.04], [0.02, 10.31, 25.98], [-2.79, 8.59, 25.88], [-4.23, 9.4, 26.32], [-1.41, 9.46, 26.3], [-5.62, 11.92, 26.6], [-8.38, 6.95, 26.81], [-5.47, 7.11, 27.06], [-2.9, 11.61, 27.24], [-8.39, 7.94, 6.51], [0.0, 3.43, 6.51], [-8.4, 10.71, 7.22], [-0.0, 0.67, 7.22], [1.4, 5.69, 7.31], [4.2, 5.69, 7.31], [2.8, 4.82, 7.79], [0.0, 6.56, 7.79], [-8.4, 10.29, 8.95], [-5.6, 8.66, 8.95], [-7.0, 9.47, 9.51], [1.4, 1.9, 9.51], [2.8, 4.39, 9.52], [0.0, 6.99, 9.52], [2.8, 7.06, 10.24], [-5.6, 11.89, 10.24], [0.0, 0.49, 12.19], [-8.4, 10.87, 12.19], [0.0, 3.18, 12.91], [-8.4, 8.19, 12.91], [-7.0, 13.25, 12.96], [1.4, 5.68, 12.96], [0.0, 4.85, 13.5], [2.8, 6.51, 13.5], [-5.6, 10.3, 14.62], [-8.4, 8.64, 14.62], [1.4, 1.89, 15.17], [-7.0, 9.47, 15.17], [0.0, 4.4, 15.22], [2.8, 6.96, 15.22], [-5.6, 14.66, 15.93], [2.8, 4.28, 15.93], [-8.4, 8.07, 17.88], [0.0, 3.3, 17.88], [-8.4, 10.75, 18.59], [0.0, 0.61, 18.59], [1.4, 5.68, 18.64], [-7.0, 13.25, 18.64], [2.8, 4.85, 19.19], [0.0, 6.51, 19.19], [-8.4, 10.3, 20.31], [-5.6, 8.64, 20.31], [-7.0, 9.47, 20.85], [1.4, 1.89, 20.85], [2.8, 4.4, 20.9], [0.0, 6.96, 20.9], [2.8, 7.08, 21.62], [-5.6, 11.85, 21.62], [0.01, 0.49, 23.56], [-8.4, 10.87, 23.55], [0.07, 3.11, 24.36], [-8.45, 8.23, 24.54], [4.2, 5.71, 24.38], [1.4, 5.69, 24.33], [0.01, 4.82, 24.87], [2.78, 6.54, 24.88], [-5.64, 10.29, 25.99], [-8.42, 8.66, 26.27], [1.37, 1.93, 26.86], [-6.99, 9.5, 26.75], [-0.02, 4.43, 26.58], [2.76, 7.04, 26.59], [-5.63, 14.54, 27.15], [2.71, 4.44, 27.22], [2.8, 7.94, 6.51], [0.0, 11.01, 6.51], [-2.8, 3.13, 7.22], [-0.0, 8.24, 7.22], [-4.2, 5.69, 7.31], [-1.4, 5.69, 7.31], [-2.8, 4.82, 7.79], [-5.6, 6.56, 7.79], [-2.8, 2.72, 8.95], [0.0, 1.09, 8.95], [-1.4, 1.9, 9.51], [1.4, 9.48, 9.51], [-2.8, 4.39, 9.52], [-5.6, 6.99, 9.52], [-2.8, 7.06, 10.24], [0.0, 4.32, 10.24], [0.0, 8.07, 12.19], [-2.8, 3.3, 12.19], [0.0, 10.75, 12.91], [2.8, 8.19, 12.91], [-1.4, 5.68, 12.96], [-4.2, 5.68, 12.96], [-5.6, 4.85, 13.5], [-2.8, 6.51, 13.5], [0.0, 2.72, 14.62], [2.8, 8.64, 14.62], [1.4, 9.47, 15.17], [-1.4, 1.89, 15.17], [-5.6, 4.4, 15.22], [-2.8, 6.96, 15.22], [0.0, 7.08, 15.93], [-2.8, 4.28, 15.93], [2.8, 8.07, 17.88], [0.0, 10.87, 17.88], [-2.8, 3.18, 18.59], [0.0, 8.19, 18.59], [-4.2, 5.68, 18.64], [-1.4, 5.68, 18.64], [-2.8, 4.85, 19.19], [-5.6, 6.51, 19.19], [-2.8, 2.72, 20.31], [0.0, 1.06, 20.31], [-1.4, 1.89, 20.85], [1.4, 9.47, 20.85], [-2.8, 4.4, 20.9], [-5.6, 6.96, 20.9], [-2.8, 7.08, 21.62], [0.0, 4.28, 21.62], [-0.02, 8.08, 23.54], [-2.81, 3.29, 23.5], [0.03, 10.8, 24.27], [2.81, 8.2, 24.26], [-1.4, 5.6, 24.25], [-4.21, 5.67, 24.3], [-5.59, 4.86, 24.89], [-2.78, 6.48, 24.78], [0.02, 2.74, 26.11], [2.8, 8.67, 25.96], [1.44, 9.53, 26.53], [-1.39, 1.85, 26.59], [-5.57, 4.38, 26.64], [-2.77, 6.94, 26.47], [-0.11, 7.2, 27.23], [-2.66, 4.3, 27.13], [3.7, 6.92, 38.71], [-5.52, 13.77, 35.93], [-7.05, 12.2, 33.22], [-5.38, 13.43, 30.47], [1.15, 9.68, 38.71], [3.13, 8.95, 35.93], [1.46, 7.45, 33.27], [2.86, 8.48, 28.97], [-1.39, 12.43, 38.71], [-5.01, 4.13, 35.93], [-1.02, 10.34, 33.27], [-5.27, 4.0, 29.17], [-8.52, 11.05, 38.71], [-6.54, 10.33, 35.93], [-8.35, 9.09, 32.44], [-6.25, 10.21, 29.24], [0.14, 6.23, 38.71], [2.11, 5.51, 35.93], [0.29, 3.95, 33.1], [2.37, 5.32, 30.75], [-2.41, 8.99, 38.71], [-0.43, 8.26, 35.93], [-2.28, 6.79, 33.08], [-0.19, 8.42, 30.75], [-4.95, 11.74, 38.71], [-2.98, 11.02, 35.93], [-4.7, 9.54, 32.84], [-2.73, 11.29, 30.71], [-9.54, 7.61, 38.71], [-7.56, 6.89, 35.93], [-3.57, 13.21, 33.24], [-8.0, 7.04, 29.36], [-0.88, 2.79, 38.71], [1.09, 2.07, 35.93], [-0.84, 0.55, 32.5], [0.82, 2.15, 29.39], [-3.43, 5.54, 38.71], [-1.45, 4.82, 35.93], [-3.26, 3.22, 32.37], [-1.15, 5.1, 30.37], [-5.97, 8.3, 38.71], [-4.0, 7.57, 35.93], [-5.78, 6.18, 32.37], [-3.49, 7.72, 29.96]], "largest_force_eV_per_A": 0.216}, "notes_on_the_results": {"warnings": ["The slab of BaSiN₂ carries a field, by which its levels are put 0.78 eV lower at the interface than in its middle. The values are less sure for that.", "Alone, the slab of BaSiN₂ has states deep in its gap, as a face that isn't fully reconstructed does. Its bare levels, the dipole and the work may therefore be far from a real surface's, and so may the line-up where the crystals hardly bond.", "The joined cell has rearranged, moving an atom of Sm in Sm by 1.2 Å, and another search could end elsewhere.", "In the joined cell, through much of the slab of Sm, some distances between neighbours have changed by about 0.6 Å beyond any strain, so it may no longer have the structure that is named.", "Relaxation hadn't settled in the joined cell (0.22 eV/Å)."]}, "run_times": ["structure search with the learned potential PET-MAD and D3 (236 atoms): 554 s on 16 vCPUs (AMD EPYC).", "r²SCAN+rVV10 potentials and edges of a bulk crystal in our DFT code (16 atoms): 5 s on 16 vCPUs (AMD EPYC).", "HSE06 band edges of a bulk crystal in our DFT code (16 atoms): 11 s on 16 vCPUs (Intel Xeon).", "r²SCAN+rVV10 relaxation of a slab in our DFT code, 4 runs (44 to 236 atoms): 189 to 10,811 s each on 16 vCPUs (Intel Xeon).", "r²SCAN+rVV10 single point of a slab in our DFT code (236 atoms): 3,258 s on 60 vCPUs (AMD EPYC).", "r²SCAN+rVV10 relaxation of a slab in our DFT code (192 atoms): 110 s on 16 vCPUs (AMD EPYC).", "r²SCAN+rVV10 single point of a slab in our DFT code (192 atoms): 244 s on 16 vCPUs (AMD EPYC).", "r²SCAN+rVV10 single point of a slab in our DFT code (44 atoms): 378 s on 16 vCPUs (Intel Xeon)."]}